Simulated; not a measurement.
{"film": "Rh2Si", "about": "The clean faces of a conductor for atomic layer deposition.", "method": "Plane-wave PAW DFT, with no Hubbard U or spin–orbit coupling. rev-vdW-DF2 made the structures, and the other functionals are single points on those. Each energy had a search for lower electronic states, and is extrapolated to no smearing. optB88-vdW is close kin to rev-vdW-DF2, so their agreement shows little, and RPBE has no dispersion, which leaves layered and molecular crystals strained or unbound. Each slab is at least 12 Å thick, with the same ending on both sides and its middle held, and was shaken and relaxed in the face's smallest cell, so no larger reconstruction was searched. optB88-vdW and RPBE have spin on a slab only where rev-vdW-DF2 found a moment. Only up to nine faces with the smallest cells were tried, and none whose two sides can't be alike. Surface energies are at the middle of the range of chemical potentials, whose limits are where the film lies beside its neighbours among the solids that were calculated, by each functional's static energies. The indices are those of a cell with sides of 5.451, 3.947 and 7.409 Å.", "lab_check": "These surface energies and work functions haven't been checked against measurements.", "crystal_in_rev-vdW-DF2": {"space_group": "Pnma (62)", "cell_of_the_indices": {"a_Å": 5.451, "b_Å": 3.947, "c_Å": 7.409, "alpha": 90.0, "beta": 90.0, "gamma": 90.0}}, "Si-poor_and_rich_neighbours": {"rev-vdW-DF2": ["Rh", "Rh5Si3"], "r²SCAN+rVV10": ["Rh", "Rh5Si3"], "optB88-vdW": ["Rh", "Rh5Si3"], "RPBE": ["Rh", "Rh5Si3"]}, "faces": [{"face": "(100), ending 1", "outer_planes_as_cut_with_their_depths_in_Å": "Rh 0.0; Si 0.3; Si 0.7; Rh 1.0", "cell_in_Å²": 29.2, "surface_energy_in_J/m²": {"rev-vdW-DF2": 2.11, "r²SCAN+rVV10": 2.33, "optB88-vdW": 1.95, "RPBE": 1.63}, "rev-vdW-DF2_at_the_Si-poor_and_rich_limits": [2.24, 1.98], "work_function_in_eV": {"rev-vdW-DF2": 4.89, "r²SCAN+rVV10": 4.75, "optB88-vdW": 4.91, "RPBE": 4.51}, "largest_move_in_rev-vdW-DF2_in_Å": 0.25}, {"face": "(111), ending 2", "outer_planes_as_cut_with_their_depths_in_Å": "Rh 0.0; Si 0.6; Si 0.8; Rh 0.9", "cell_in_Å²": 54.3, "surface_energy_in_J/m²": {"rev-vdW-DF2": 2.2, "r²SCAN+rVV10": 2.41, "optB88-vdW": 2.04, "RPBE": 1.74}, "rev-vdW-DF2_at_the_Si-poor_and_rich_limits": [2.34, 2.06], "work_function_in_eV": {"rev-vdW-DF2": 4.69, "r²SCAN+rVV10": 4.53, "optB88-vdW": 4.7, "RPBE": 4.32}, "largest_move_in_rev-vdW-DF2_in_Å": 0.26}, {"face": "(102), ending 9", "outer_planes_as_cut_with_their_depths_in_Å": "Si 0.0; Si2 0.2; Si 0.4; Rh 0.6", "cell_in_Å²": 52.0, "surface_energy_in_J/m²": {"rev-vdW-DF2": 2.21, "r²SCAN+rVV10": 2.45, "optB88-vdW": 2.04, "RPBE": 1.87}, "rev-vdW-DF2_at_the_Si-poor_and_rich_limits": [2.51, 1.92], "work_function_in_eV": {"rev-vdW-DF2": 4.74, "r²SCAN+rVV10": 4.68, "optB88-vdW": 4.76, "RPBE": 4.46}, "largest_move_in_rev-vdW-DF2_in_Å": 0.46}, {"face": "(102), ending 8", "outer_planes_as_cut_with_their_depths_in_Å": "Rh 0.0; Si 0.2; Si2 0.4; Si 0.6", "cell_in_Å²": 52.0, "surface_energy_in_J/m²": {"rev-vdW-DF2": 2.22, "r²SCAN+rVV10": 2.49, "optB88-vdW": 2.04, "RPBE": 1.8}, "rev-vdW-DF2_at_the_Si-poor_and_rich_limits": [2.44, 2.0], "work_function_in_eV": {"rev-vdW-DF2": 5.02, "r²SCAN+rVV10": 4.94, "optB88-vdW": 5.03, "RPBE": 4.7}, "largest_move_in_rev-vdW-DF2_in_Å": 0.28}, {"face": "(100), ending 2", "outer_planes_as_cut_with_their_depths_in_Å": "Si 0.0; Si 0.3; Rh 0.7; Rh 1.4", "cell_in_Å²": 29.2, "surface_energy_in_J/m²": {"rev-vdW-DF2": 2.23, "r²SCAN+rVV10": 2.48, "optB88-vdW": 2.05, "RPBE": 1.84}, "rev-vdW-DF2_at_the_Si-poor_and_rich_limits": [2.49, 1.97], "work_function_in_eV": {"rev-vdW-DF2": 4.87, "r²SCAN+rVV10": 4.82, "optB88-vdW": 4.88, "RPBE": 4.58}, "largest_move_in_rev-vdW-DF2_in_Å": 0.29}, {"face": "(102), ending 7", "outer_planes_as_cut_with_their_depths_in_Å": "Rh 0.0; Rh 0.5; Si 0.7; Si 0.9", "cell_in_Å²": 52.0, "surface_energy_in_J/m²": {"rev-vdW-DF2": 2.23, "r²SCAN+rVV10": 2.48, "optB88-vdW": 2.05, "RPBE": 1.76}, "rev-vdW-DF2_at_the_Si-poor_and_rich_limits": [2.38, 2.09], "work_function_in_eV": {"rev-vdW-DF2": 4.95, "r²SCAN+rVV10": 4.82, "optB88-vdW": 4.97, "RPBE": 4.58}, "largest_move_in_rev-vdW-DF2_in_Å": 0.3}, {"face": "(101), ending 1", "outer_planes_as_cut_with_their_depths_in_Å": "Si 0.0; Rh 0.2; Rh 0.5; Rh 0.7", "cell_in_Å²": 36.3, "surface_energy_in_J/m²": {"rev-vdW-DF2": 2.24, "r²SCAN+rVV10": 2.49, "optB88-vdW": 2.05, "RPBE": 1.72}, "rev-vdW-DF2_at_the_Si-poor_and_rich_limits": [2.35, 2.14], "work_function_in_eV": {"rev-vdW-DF2": 5.02, "r²SCAN+rVV10": 4.86, "optB88-vdW": 5.03, "RPBE": 4.62}, "largest_move_in_rev-vdW-DF2_in_Å": 0.34}, {"face": "(011), ending 4", "outer_planes_as_cut_with_their_depths_in_Å": "Rh2 0.0; Si2 0.1; Si2 1.1; Rh2 1.3", "cell_in_Å²": 45.8, "surface_energy_in_J/m²": {"rev-vdW-DF2": 2.26, "r²SCAN+rVV10": 2.5, "optB88-vdW": 2.07, "RPBE": 1.78}, "rev-vdW-DF2_at_the_Si-poor_and_rich_limits": [2.43, 2.09], "work_function_in_eV": {"rev-vdW-DF2": 4.63, "r²SCAN+rVV10": 4.46, "optB88-vdW": 4.65, "RPBE": 4.24}, "largest_move_in_rev-vdW-DF2_in_Å": 0.28}, {"face": "(102), ending 6", "outer_planes_as_cut_with_their_depths_in_Å": "Rh 0.0; Rh 0.4; Rh 0.9; Si 1.1", "cell_in_Å²": 52.0, "surface_energy_in_J/m²": {"rev-vdW-DF2": 2.26, "r²SCAN+rVV10": 2.49, "optB88-vdW": 2.08, "RPBE": 1.73}, "rev-vdW-DF2_at_the_Si-poor_and_rich_limits": [2.34, 2.19], "work_function_in_eV": {"rev-vdW-DF2": 4.92, "r²SCAN+rVV10": 4.73, "optB88-vdW": 4.93, "RPBE": 4.5}, "largest_move_in_rev-vdW-DF2_in_Å": 0.5}, {"face": "(110), ending 5", "outer_planes_as_cut_with_their_depths_in_Å": "Si 0.0; Si 0.2; Rh 0.4; Rh 0.8", "cell_in_Å²": 49.9, "surface_energy_in_J/m²": {"rev-vdW-DF2": 2.27, "r²SCAN+rVV10": 2.51, "optB88-vdW": 2.09, "RPBE": 1.81}, "rev-vdW-DF2_at_the_Si-poor_and_rich_limits": [2.43, 2.12], "work_function_in_eV": {"rev-vdW-DF2": 4.85, "r²SCAN+rVV10": 4.73, "optB88-vdW": 4.86, "RPBE": 4.51}, "largest_move_in_rev-vdW-DF2_in_Å": 0.28}, {"face": "(111), ending 3", "outer_planes_as_cut_with_their_depths_in_Å": "Si 0.0; Si 0.2; Rh 0.3; Rh 0.5", "cell_in_Å²": 54.3, "surface_energy_in_J/m²": {"rev-vdW-DF2": 2.27, "r²SCAN+rVV10": 2.5, "optB88-vdW": 2.1, "RPBE": 1.85}, "rev-vdW-DF2_at_the_Si-poor_and_rich_limits": [2.48, 2.06], "work_function_in_eV": {"rev-vdW-DF2": 4.82, "r²SCAN+rVV10": 4.72, "optB88-vdW": 4.83, "RPBE": 4.5}, "largest_move_in_rev-vdW-DF2_in_Å": 0.29}, {"face": "(010)", "outer_planes_as_cut_with_their_depths_in_Å": "Rh4Si2 0.0; Rh4Si2 2.0; Rh4Si2 3.9; Rh4Si2 5.9", "cell_in_Å²": 40.4, "surface_energy_in_J/m²": {"rev-vdW-DF2": 2.3, "r²SCAN+rVV10": 2.55, "optB88-vdW": 2.12, "RPBE": 1.76}, "work_function_in_eV": {"rev-vdW-DF2": 5.07, "r²SCAN+rVV10": 4.9, "optB88-vdW": 5.07, "RPBE": 4.66}, "largest_move_in_rev-vdW-DF2_in_Å": 0.12}, {"face": "(101), ending 5", "outer_planes_as_cut_with_their_depths_in_Å": "Si 0.0; Si 1.0; Rh 1.3; Rh 1.5", "cell_in_Å²": 36.3, "surface_energy_in_J/m²": {"rev-vdW-DF2": 2.31, "r²SCAN+rVV10": 2.58, "optB88-vdW": 2.13, "RPBE": 1.91}, "rev-vdW-DF2_at_the_Si-poor_and_rich_limits": [2.52, 2.1], "work_function_in_eV": {"rev-vdW-DF2": 4.88, "r²SCAN+rVV10": 4.83, "optB88-vdW": 4.9, "RPBE": 4.59}, "largest_move_in_rev-vdW-DF2_in_Å": 0.29}, {"face": "(012), ending 3", "outer_planes_as_cut_with_their_depths_in_Å": "Si 0.0; Si 0.2; Rh 0.4; Rh 0.5", "cell_in_Å²": 59.0, "surface_energy_in_J/m²": {"rev-vdW-DF2": 2.31, "r²SCAN+rVV10": 2.56, "optB88-vdW": 2.13, "RPBE": 1.84}, "rev-vdW-DF2_at_the_Si-poor_and_rich_limits": [2.43, 2.18], "work_function_in_eV": {"rev-vdW-DF2": 4.98, "r²SCAN+rVV10": 4.87, "optB88-vdW": 5.0, "RPBE": 4.64}, "largest_move_in_rev-vdW-DF2_in_Å": 0.35}, {"face": "(111), ending 1", "outer_planes_as_cut_with_their_depths_in_Å": "Rh 0.0; Rh 0.2; Si 0.8; Si 1.0", "cell_in_Å²": 54.3, "surface_energy_in_J/m²": {"rev-vdW-DF2": 2.33, "r²SCAN+rVV10": 2.55, "optB88-vdW": 2.15, "RPBE": 1.81}, "rev-vdW-DF2_at_the_Si-poor_and_rich_limits": [2.4, 2.26], "work_function_in_eV": {"rev-vdW-DF2": 4.64, "r²SCAN+rVV10": 4.43, "optB88-vdW": 4.66, "RPBE": 4.23}, "largest_move_in_rev-vdW-DF2_in_Å": 0.32}, {"face": "(001), ending 4", "outer_planes_as_cut_with_their_depths_in_Å": "Si 0.0; Rh 0.3; Rh 1.3; Si 1.6", "cell_in_Å²": 21.5, "surface_energy_in_J/m²": {"rev-vdW-DF2": 2.34, "r²SCAN+rVV10": 2.59, "optB88-vdW": 2.17, "RPBE": 1.9}, "rev-vdW-DF2_at_the_Si-poor_and_rich_limits": [2.52, 2.16], "work_function_in_eV": {"rev-vdW-DF2": 4.9, "r²SCAN+rVV10": 4.78, "optB88-vdW": 4.92, "RPBE": 4.54}, "largest_move_in_rev-vdW-DF2_in_Å": 0.18}, {"face": "(110), ending 6", "outer_planes_as_cut_with_their_depths_in_Å": "Si 0.0; Rh 0.2; Rh 0.6; Rh 0.8", "cell_in_Å²": 49.9, "surface_energy_in_J/m²": {"rev-vdW-DF2": 2.34, "r²SCAN+rVV10": 2.57, "optB88-vdW": 2.16, "RPBE": 1.79}, "work_function_in_eV": {"rev-vdW-DF2": 4.97, "r²SCAN+rVV10": 4.81, "optB88-vdW": 4.98, "RPBE": 4.58}, "largest_move_in_rev-vdW-DF2_in_Å": 0.32}, {"face": "(102), ending 10", "outer_planes_as_cut_with_their_depths_in_Å": "Si 0.0; Si 0.1; Si 0.2; Rh 0.4", "cell_in_Å²": 52.0, "surface_energy_in_J/m²": {"rev-vdW-DF2": 2.34, "r²SCAN+rVV10": 2.59, "optB88-vdW": 2.16, "RPBE": 1.9}, "rev-vdW-DF2_at_the_Si-poor_and_rich_limits": [2.48, 2.19], "work_function_in_eV": {"rev-vdW-DF2": 4.9, "r²SCAN+rVV10": 4.81, "optB88-vdW": 4.91, "RPBE": 4.58}, "largest_move_in_rev-vdW-DF2_in_Å": 0.3}, {"face": "(110), ending 4", "outer_planes_as_cut_with_their_depths_in_Å": "Rh 0.0; Si 0.2; Si 0.4; Rh 0.6", "cell_in_Å²": 49.9, "surface_energy_in_J/m²": {"rev-vdW-DF2": 2.35, "r²SCAN+rVV10": 2.57, "optB88-vdW": 2.17, "RPBE": 1.84}, "rev-vdW-DF2_at_the_Si-poor_and_rich_limits": [2.42, 2.27], "work_function_in_eV": {"rev-vdW-DF2": 4.79, "r²SCAN+rVV10": 4.62, "optB88-vdW": 4.8, "RPBE": 4.4}, "largest_move_in_rev-vdW-DF2_in_Å": 0.63}, {"face": "(101), ending 10", "outer_planes_as_cut_with_their_depths_in_Å": "Si 0.0; Rh 0.4; Rh 1.2; Si 1.5", "cell_in_Å²": 36.3, "surface_energy_in_J/m²": {"rev-vdW-DF2": 2.37, "r²SCAN+rVV10": 2.61, "optB88-vdW": 2.18, "RPBE": 1.89}, "rev-vdW-DF2_at_the_Si-poor_and_rich_limits": [2.48, 2.27], "work_function_in_eV": {"rev-vdW-DF2": 4.81, "r²SCAN+rVV10": 4.66, "optB88-vdW": 4.83, "RPBE": 4.44}, "largest_move_in_rev-vdW-DF2_in_Å": 0.52}, {"face": "(012), ending 2", "outer_planes_as_cut_with_their_depths_in_Å": "Rh 0.0; Rh 0.1; Si 0.3; Si 0.5", "cell_in_Å²": 59.0, "surface_energy_in_J/m²": {"rev-vdW-DF2": 2.37, "r²SCAN+rVV10": 2.6, "optB88-vdW": 2.2, "RPBE": 1.82}, "work_function_in_eV": {"rev-vdW-DF2": 4.89, "r²SCAN+rVV10": 4.7, "optB88-vdW": 4.91, "RPBE": 4.47}, "largest_move_in_rev-vdW-DF2_in_Å": 0.37}, {"face": "(012), ending 4", "outer_planes_as_cut_with_their_depths_in_Å": "Si 0.0; Rh 0.2; Rh 0.3; Rh2 0.9", "cell_in_Å²": 59.0, "surface_energy_in_J/m²": {"rev-vdW-DF2": 2.37, "r²SCAN+rVV10": 2.62, "optB88-vdW": 2.2, "RPBE": 1.84}, "work_function_in_eV": {"rev-vdW-DF2": 5.0, "r²SCAN+rVV10": 4.84, "optB88-vdW": 5.01, "RPBE": 4.61}, "largest_move_in_rev-vdW-DF2_in_Å": 0.26}, {"face": "(011), ending 5", "outer_planes_as_cut_with_their_depths_in_Å": "Si2 0.0; Si2 1.0; Rh2 1.1; Rh2 2.1", "cell_in_Å²": 45.8, "surface_energy_in_J/m²": {"rev-vdW-DF2": 2.38, "r²SCAN+rVV10": 2.66, "optB88-vdW": 2.17, "RPBE": 2.04}, "rev-vdW-DF2_at_the_Si-poor_and_rich_limits": [2.71, 2.05], "work_function_in_eV": {"rev-vdW-DF2": 4.9, "r²SCAN+rVV10": 4.88, "optB88-vdW": 4.92, "RPBE": 4.66}, "largest_move_in_rev-vdW-DF2_in_Å": 0.3}, {"face": "(110), ending 3", "outer_planes_as_cut_with_their_depths_in_Å": "Rh 0.0; Rh 0.4; Si 0.6; Si 0.8", "cell_in_Å²": 49.9, "surface_energy_in_J/m²": {"rev-vdW-DF2": 2.38, "r²SCAN+rVV10": 2.62, "optB88-vdW": 2.2, "RPBE": 1.83}, "work_function_in_eV": {"rev-vdW-DF2": 4.89, "r²SCAN+rVV10": 4.69, "optB88-vdW": 4.91, "RPBE": 4.48}, "largest_move_in_rev-vdW-DF2_in_Å": 0.27}, {"face": "(111), ending 6", "outer_planes_as_cut_with_their_depths_in_Å": "Rh 0.0; Si 0.1; Si 0.3; Rh 0.9", "cell_in_Å²": 54.3, "surface_energy_in_J/m²": {"rev-vdW-DF2": 2.38, "r²SCAN+rVV10": 2.61, "optB88-vdW": 2.21, "RPBE": 1.85}, "work_function_in_eV": {"rev-vdW-DF2": 5.1, "r²SCAN+rVV10": 4.98, "optB88-vdW": 5.11, "RPBE": 4.73}, "largest_move_in_rev-vdW-DF2_in_Å": 0.32}, {"face": "(001), ending 3", "outer_planes_as_cut_with_their_depths_in_Å": "Rh 0.0; Si 0.7; Rh 0.9; Rh 2.0", "cell_in_Å²": 21.5, "surface_energy_in_J/m²": {"rev-vdW-DF2": 2.39, "r²SCAN+rVV10": 2.61, "optB88-vdW": 2.21, "RPBE": 1.84}, "work_function_in_eV": {"rev-vdW-DF2": 4.93, "r²SCAN+rVV10": 4.71, "optB88-vdW": 4.95, "RPBE": 4.48}, "largest_move_in_rev-vdW-DF2_in_Å": 0.19}, {"face": "(001), ending 6", "outer_planes_as_cut_with_their_depths_in_Å": "Rh 0.0; Si 0.3; Rh 0.9; Rh 1.7", "cell_in_Å²": 21.5, "surface_energy_in_J/m²": {"rev-vdW-DF2": 2.39, "r²SCAN+rVV10": 2.65, "optB88-vdW": 2.2, "RPBE": 1.85}, "work_function_in_eV": {"rev-vdW-DF2": 4.97, "r²SCAN+rVV10": 4.81, "optB88-vdW": 4.98, "RPBE": 4.58}, "largest_move_in_rev-vdW-DF2_in_Å": 0.12}, {"face": "(101), ending 6", "outer_planes_as_cut_with_their_depths_in_Å": "Si 0.0; Rh 0.2; Rh 0.5; Rh 0.7", "cell_in_Å²": 36.3, "surface_energy_in_J/m²": {"rev-vdW-DF2": 2.39, "r²SCAN+rVV10": 2.62, "optB88-vdW": 2.23, "RPBE": 1.88}, "work_function_in_eV": {"rev-vdW-DF2": 5.08, "r²SCAN+rVV10": 4.93, "optB88-vdW": 5.09, "RPBE": 4.68}, "largest_move_in_rev-vdW-DF2_in_Å": 0.19}, {"face": "(111), ending 7", "outer_planes_as_cut_with_their_depths_in_Å": "Si 0.0; Si 0.2; Rh 0.8; Rh 1.0", "cell_in_Å²": 54.3, "surface_energy_in_J/m²": {"rev-vdW-DF2": 2.41, "r²SCAN+rVV10": 2.64, "optB88-vdW": 2.22, "RPBE": 1.92}, "rev-vdW-DF2_at_the_Si-poor_and_rich_limits": [2.48, 2.34], "work_function_in_eV": {"rev-vdW-DF2": 5.05, "r²SCAN+rVV10": 4.98, "optB88-vdW": 5.07, "RPBE": 4.73}, "largest_move_in_rev-vdW-DF2_in_Å": 0.61}, {"face": "(100), ending 6", "outer_planes_as_cut_with_their_depths_in_Å": "Rh 0.0; Rh 0.7; Si 1.1; Si 1.4", "cell_in_Å²": 29.2, "surface_energy_in_J/m²": {"rev-vdW-DF2": 2.47, "r²SCAN+rVV10": 2.72, "optB88-vdW": 2.29, "RPBE": 1.9}, "work_function_in_eV": {"rev-vdW-DF2": 4.74, "r²SCAN+rVV10": 4.54, "optB88-vdW": 4.76, "RPBE": 4.32}, "largest_move_in_rev-vdW-DF2_in_Å": 0.29}, {"face": "(101), ending 9", "outer_planes_as_cut_with_their_depths_in_Å": "Rh 0.0; Si 0.2; Rh 0.6; Rh 1.4", "cell_in_Å²": 36.3, "surface_energy_in_J/m²": {"rev-vdW-DF2": 2.47, "r²SCAN+rVV10": 2.71, "optB88-vdW": 2.27, "RPBE": 1.89}, "work_function_in_eV": {"rev-vdW-DF2": 4.7, "r²SCAN+rVV10": 4.48, "optB88-vdW": 4.72, "RPBE": 4.26}, "largest_move_in_rev-vdW-DF2_in_Å": 0.26}, {"face": "(011), ending 6", "outer_planes_as_cut_with_their_depths_in_Å": "Si2 0.0; Rh2 0.1; Rh2 1.1; Rh2 1.4", "cell_in_Å²": 45.8, "surface_energy_in_J/m²": {"rev-vdW-DF2": 2.48, "r²SCAN+rVV10": 2.74, "optB88-vdW": 2.29, "RPBE": 1.97}, "work_function_in_eV": {"rev-vdW-DF2": 4.92, "r²SCAN+rVV10": 4.78, "optB88-vdW": 4.93, "RPBE": 4.55}, "largest_move_in_rev-vdW-DF2_in_Å": 0.19}, {"face": "(111), ending 4", "outer_planes_as_cut_with_their_depths_in_Å": "Si 0.0; Rh 0.1; Rh 0.3; Si 0.4", "cell_in_Å²": 54.3, "surface_energy_in_J/m²": {"rev-vdW-DF2": 2.49, "r²SCAN+rVV10": 2.73, "optB88-vdW": 2.33, "RPBE": 2.01}, "rev-vdW-DF2_at_the_Si-poor_and_rich_limits": [2.56, 2.42], "work_function_in_eV": {"rev-vdW-DF2": 4.88, "r²SCAN+rVV10": 4.74, "optB88-vdW": 4.89, "RPBE": 4.52}, "largest_move_in_rev-vdW-DF2_in_Å": 0.35}, {"face": "(111), ending 11", "outer_planes_as_cut_with_their_depths_in_Å": "Rh 0.0; Rh 0.1; Rh 0.3; Rh 0.5", "cell_in_Å²": 54.3, "surface_energy_in_J/m²": {"rev-vdW-DF2": 2.49, "r²SCAN+rVV10": 2.71, "optB88-vdW": 2.3, "RPBE": 1.89}, "rev-vdW-DF2_at_the_Si-poor_and_rich_limits": [2.42, 2.56], "work_function_in_eV": {"rev-vdW-DF2": 4.62, "r²SCAN+rVV10": 4.33, "optB88-vdW": 4.63, "RPBE": 4.14}, "largest_move_in_rev-vdW-DF2_in_Å": 0.68}, {"face": "(101), ending 12", "outer_planes_as_cut_with_their_depths_in_Å": "Rh 0.0; Si 0.4; Rh 0.6; Rh 0.8", "cell_in_Å²": 36.3, "surface_energy_in_J/m²": {"rev-vdW-DF2": 2.5, "r²SCAN+rVV10": 2.74, "optB88-vdW": 2.34, "RPBE": 1.97}, "work_function_in_eV": {"rev-vdW-DF2": 5.0, "r²SCAN+rVV10": 4.8, "optB88-vdW": 5.01, "RPBE": 4.57}, "largest_move_in_rev-vdW-DF2_in_Å": 0.33}, {"face": "(101), ending 4", "outer_planes_as_cut_with_their_depths_in_Å": "Rh 0.0; Si 0.2; Si 1.3; Rh 1.5", "cell_in_Å²": 36.3, "surface_energy_in_J/m²": {"rev-vdW-DF2": 2.51, "r²SCAN+rVV10": 2.77, "optB88-vdW": 2.32, "RPBE": 2.0}, "rev-vdW-DF2_at_the_Si-poor_and_rich_limits": [2.62, 2.41], "work_function_in_eV": {"rev-vdW-DF2": 4.75, "r²SCAN+rVV10": 4.62, "optB88-vdW": 4.77, "RPBE": 4.39}, "largest_move_in_rev-vdW-DF2_in_Å": 0.32}, {"face": "(011), ending 3", "outer_planes_as_cut_with_their_depths_in_Å": "Rh2 0.0; Rh2 0.9; Si2 1.1; Si2 2.1", "cell_in_Å²": 45.8, "surface_energy_in_J/m²": {"rev-vdW-DF2": 2.53, "r²SCAN+rVV10": 2.75, "optB88-vdW": 2.34, "RPBE": 1.96}, "work_function_in_eV": {"rev-vdW-DF2": 4.74, "r²SCAN+rVV10": 4.48, "optB88-vdW": 4.76, "RPBE": 4.27}, "largest_move_in_rev-vdW-DF2_in_Å": 0.29}, {"face": "(100), ending 3", "outer_planes_as_cut_with_their_depths_in_Å": "Si 0.0; Rh 0.3; Rh 1.1; Rh 1.3", "cell_in_Å²": 29.2, "surface_energy_in_J/m²": {"rev-vdW-DF2": 2.56, "r²SCAN+rVV10": 2.81, "optB88-vdW": 2.37, "RPBE": 2.03}, "work_function_in_eV": {"rev-vdW-DF2": 4.94, "r²SCAN+rVV10": 4.78, "optB88-vdW": 4.95, "RPBE": 4.56}, "largest_move_in_rev-vdW-DF2_in_Å": 0.27}, {"face": "(101), ending 3", "outer_planes_as_cut_with_their_depths_in_Å": "Rh 0.0; Rh 0.2; Si 0.5; Si 1.5", "cell_in_Å²": 36.3, "surface_energy_in_J/m²": {"rev-vdW-DF2": 2.56, "r²SCAN+rVV10": 2.8, "optB88-vdW": 2.36, "RPBE": 1.97}, "work_function_in_eV": {"rev-vdW-DF2": 4.79, "r²SCAN+rVV10": 4.59, "optB88-vdW": 4.81, "RPBE": 4.36}, "largest_move_in_rev-vdW-DF2_in_Å": 0.54}, {"face": "(111), ending 5", "outer_planes_as_cut_with_their_depths_in_Å": "Rh 0.0; Rh 0.2; Si 0.3; Si 0.5", "cell_in_Å²": 54.3, "surface_energy_in_J/m²": {"rev-vdW-DF2": 2.56, "r²SCAN+rVV10": 2.78, "optB88-vdW": 2.38, "RPBE": 2.0}, "rev-vdW-DF2_at_the_Si-poor_and_rich_limits": [2.49, 2.63], "work_function_in_eV": {"rev-vdW-DF2": 4.99, "r²SCAN+rVV10": 4.84, "optB88-vdW": 5.01, "RPBE": 4.6}, "largest_move_in_rev-vdW-DF2_in_Å": 0.45}, {"face": "(001), ending 1", "outer_planes_as_cut_with_their_depths_in_Å": "Si 0.0; Rh 0.7; Rh 1.5; Si 2.1", "cell_in_Å²": 21.5, "surface_energy_in_J/m²": {"rev-vdW-DF2": 2.58, "r²SCAN+rVV10": 2.88, "optB88-vdW": 2.39, "RPBE": 2.11}, "rev-vdW-DF2_at_the_Si-poor_and_rich_limits": [2.76, 2.4], "work_function_in_eV": {"rev-vdW-DF2": 4.98, "r²SCAN+rVV10": 4.89, "optB88-vdW": 4.99, "RPBE": 4.65}, "largest_move_in_rev-vdW-DF2_in_Å": 0.29}, {"face": "(102), ending 5", "outer_planes_as_cut_with_their_depths_in_Å": "Rh 0.0; Rh 0.1; Rh 0.3; Rh 0.7", "cell_in_Å²": 52.0, "surface_energy_in_J/m²": {"rev-vdW-DF2": 2.58, "r²SCAN+rVV10": 2.83, "optB88-vdW": 2.4, "RPBE": 1.98}, "rev-vdW-DF2_at_the_Si-poor_and_rich_limits": [2.51, 2.66], "work_function_in_eV": {"rev-vdW-DF2": 4.87, "r²SCAN+rVV10": 4.61, "optB88-vdW": 4.89, "RPBE": 4.39}, "largest_move_in_rev-vdW-DF2_in_Å": 0.17}, {"face": "(101), ending 11", "outer_planes_as_cut_with_their_depths_in_Å": "Rh 0.0; Rh 0.8; Si 1.2; Rh 1.4", "cell_in_Å²": 36.3, "surface_energy_in_J/m²": {"rev-vdW-DF2": 2.61, "r²SCAN+rVV10": 2.85, "optB88-vdW": 2.44, "RPBE": 2.02}, "rev-vdW-DF2_at_the_Si-poor_and_rich_limits": [2.5, 2.71], "work_function_in_eV": {"rev-vdW-DF2": 4.82, "r²SCAN+rVV10": 4.56, "optB88-vdW": 4.84, "RPBE": 4.36}, "largest_move_in_rev-vdW-DF2_in_Å": 0.17}, {"face": "(110), ending 2", "outer_planes_as_cut_with_their_depths_in_Å": "Rh 0.0; Rh 0.2; Rh 0.6; Si 0.8", "cell_in_Å²": 49.9, "surface_energy_in_J/m²": {"rev-vdW-DF2": 2.63, "r²SCAN+rVV10": 2.88, "optB88-vdW": 2.45, "RPBE": 2.05}, "rev-vdW-DF2_at_the_Si-poor_and_rich_limits": [2.56, 2.71], "work_function_in_eV": {"rev-vdW-DF2": 4.87, "r²SCAN+rVV10": 4.65, "optB88-vdW": 4.89, "RPBE": 4.43}, "largest_move_in_rev-vdW-DF2_in_Å": 0.35}, {"face": "(100), ending 5", "outer_planes_as_cut_with_their_depths_in_Å": "Rh 0.0; Rh 0.3; Rh 1.0; Si 1.3", "cell_in_Å²": 29.2, "surface_energy_in_J/m²": {"rev-vdW-DF2": 2.68, "r²SCAN+rVV10": 2.89, "optB88-vdW": 2.51, "RPBE": 2.09}, "rev-vdW-DF2_at_the_Si-poor_and_rich_limits": [2.55, 2.81], "work_function_in_eV": {"rev-vdW-DF2": 4.59, "r²SCAN+rVV10": 4.35, "optB88-vdW": 4.61, "RPBE": 4.13}, "largest_move_in_rev-vdW-DF2_in_Å": 0.5}, {"face": "(012), ending 1", "outer_planes_as_cut_with_their_depths_in_Å": "Rh 0.0; Rh 0.1; Rh 0.7; Rh 0.8", "cell_in_Å²": 59.0, "surface_energy_in_J/m²": {"rev-vdW-DF2": 2.68, "r²SCAN+rVV10": 2.93, "optB88-vdW": 2.5, "RPBE": 2.08}, "rev-vdW-DF2_at_the_Si-poor_and_rich_limits": [2.55, 2.8], "work_function_in_eV": {"rev-vdW-DF2": 4.9, "r²SCAN+rVV10": 4.66, "optB88-vdW": 4.92, "RPBE": 4.46}, "largest_move_in_rev-vdW-DF2_in_Å": 0.31, "magnetic_in": ["r²SCAN+rVV10"]}, {"face": "(111), ending 10", "outer_planes_as_cut_with_their_depths_in_Å": "Rh 0.0; Rh 0.2; Rh 0.3; Rh 0.5", "cell_in_Å²": 54.3, "surface_energy_in_J/m²": {"rev-vdW-DF2": 2.69, "r²SCAN+rVV10": 2.93, "optB88-vdW": 2.51, "RPBE": 2.08}, "rev-vdW-DF2_at_the_Si-poor_and_rich_limits": [2.55, 2.83], "work_function_in_eV": {"rev-vdW-DF2": 4.86, "r²SCAN+rVV10": 4.55, "optB88-vdW": 4.87, "RPBE": 4.37}, "largest_move_in_rev-vdW-DF2_in_Å": 0.37, "magnetic_in": ["r²SCAN+rVV10"]}, {"face": "(111), ending 8", "outer_planes_as_cut_with_their_depths_in_Å": "Si 0.0; Rh 0.6; Rh 0.8; Rh 1.0", "cell_in_Å²": 54.3, "surface_energy_in_J/m²": {"rev-vdW-DF2": 2.7, "r²SCAN+rVV10": 2.95, "optB88-vdW": 2.51, "RPBE": 2.13}, "rev-vdW-DF2_at_the_Si-poor_and_rich_limits": [2.63, 2.77], "work_function_in_eV": {"rev-vdW-DF2": 5.01, "r²SCAN+rVV10": 4.84, "optB88-vdW": 5.03, "RPBE": 4.61}, "largest_move_in_rev-vdW-DF2_in_Å": 0.67, "magnetic_in": ["r²SCAN+rVV10"]}, {"face": "(110), ending 1", "outer_planes_as_cut_with_their_depths_in_Å": "Rh 0.0; Rh 0.4; Rh 0.6; Rh 1.0", "cell_in_Å²": 49.9, "surface_energy_in_J/m²": {"rev-vdW-DF2": 2.72, "r²SCAN+rVV10": 2.96, "optB88-vdW": 2.54, "RPBE": 2.1}, "rev-vdW-DF2_at_the_Si-poor_and_rich_limits": [2.57, 2.87], "work_function_in_eV": {"rev-vdW-DF2": 4.81, "r²SCAN+rVV10": 4.54, "optB88-vdW": 4.83, "RPBE": 4.34}, "largest_move_in_rev-vdW-DF2_in_Å": 0.27, "magnetic_in": ["r²SCAN+rVV10"]}, {"face": "(101), ending 2", "outer_planes_as_cut_with_their_depths_in_Å": "Rh 0.0; Rh 0.2; Rh 0.4; Si 0.7", "cell_in_Å²": 36.3, "surface_energy_in_J/m²": {"rev-vdW-DF2": 2.74, "r²SCAN+rVV10": 2.98, "optB88-vdW": 2.52, "RPBE": 2.11}, "rev-vdW-DF2_at_the_Si-poor_and_rich_limits": [2.63, 2.84], "work_function_in_eV": {"rev-vdW-DF2": 4.85, "r²SCAN+rVV10": 4.64, "optB88-vdW": 4.87, "RPBE": 4.4}, "largest_move_in_rev-vdW-DF2_in_Å": 0.39}, {"face": "(101), ending 8", "outer_planes_as_cut_with_their_depths_in_Å": "Rh 0.0; Rh 0.2; Si 0.5; Rh 0.8", "cell_in_Å²": 36.3, "surface_energy_in_J/m²": {"rev-vdW-DF2": 2.75, "r²SCAN+rVV10": 3.01, "optB88-vdW": 2.57, "RPBE": 2.18}, "rev-vdW-DF2_at_the_Si-poor_and_rich_limits": [2.65, 2.86], "work_function_in_eV": {"rev-vdW-DF2": 4.97, "r²SCAN+rVV10": 4.75, "optB88-vdW": 4.99, "RPBE": 4.53}, "largest_move_in_rev-vdW-DF2_in_Å": 0.26}, {"face": "(102), ending 4", "outer_planes_as_cut_with_their_depths_in_Å": "Rh 0.0; Rh 0.2; Rh 0.3; Rh 0.5", "cell_in_Å²": 52.0, "surface_energy_in_J/m²": {"rev-vdW-DF2": 2.76, "r²SCAN+rVV10": 3.01, "optB88-vdW": 2.59, "RPBE": 2.16}, "rev-vdW-DF2_at_the_Si-poor_and_rich_limits": [2.61, 2.91], "work_function_in_eV": {"rev-vdW-DF2": 5.02, "r²SCAN+rVV10": 4.75, "optB88-vdW": 5.03, "RPBE": 4.53}, "largest_move_in_rev-vdW-DF2_in_Å": 0.25, "magnetic_in": ["r²SCAN+rVV10"]}, {"face": "(102), ending 1", "outer_planes_as_cut_with_their_depths_in_Å": "Si 0.0; Rh 0.2; Rh 0.7; Rh 1.1", "cell_in_Å²": 52.0, "surface_energy_in_J/m²": {"rev-vdW-DF2": 2.77, "r²SCAN+rVV10": 3.02, "optB88-vdW": 2.6, "RPBE": 2.17}, "rev-vdW-DF2_at_the_Si-poor_and_rich_limits": [2.62, 2.91], "work_function_in_eV": {"rev-vdW-DF2": 5.08, "r²SCAN+rVV10": 4.87, "optB88-vdW": 5.1, "RPBE": 4.65}, "largest_move_in_rev-vdW-DF2_in_Å": 0.35, "magnetic_in": ["r²SCAN+rVV10"]}, {"face": "(011), ending 2", "outer_planes_as_cut_with_their_depths_in_Å": "Rh2 0.0; Rh2 0.4; Rh2 1.3; Si2 1.4", "cell_in_Å²": 45.8, "surface_energy_in_J/m²": {"rev-vdW-DF2": 2.78, "r²SCAN+rVV10": 3.03, "optB88-vdW": 2.62, "RPBE": 2.19}, "rev-vdW-DF2_at_the_Si-poor_and_rich_limits": [2.62, 2.95], "work_function_in_eV": {"rev-vdW-DF2": 5.0, "r²SCAN+rVV10": 4.72, "optB88-vdW": 5.01, "RPBE": 4.51}, "largest_move_in_rev-vdW-DF2_in_Å": 0.3, "magnetic_in": ["r²SCAN+rVV10"]}, {"face": "(111), ending 9", "outer_planes_as_cut_with_their_depths_in_Å": "Rh 0.0; Rh 0.2; Rh 0.4; Rh 0.5", "cell_in_Å²": 54.3, "surface_energy_in_J/m²": {"rev-vdW-DF2": 2.84, "r²SCAN+rVV10": 3.09, "optB88-vdW": 2.67, "RPBE": 2.21}, "rev-vdW-DF2_at_the_Si-poor_and_rich_limits": [2.63, 3.05], "work_function_in_eV": {"rev-vdW-DF2": 4.86, "r²SCAN+rVV10": 4.56, "optB88-vdW": 4.88, "RPBE": 4.36}, "largest_move_in_rev-vdW-DF2_in_Å": 0.27, "magnetic_in": ["r²SCAN+rVV10"]}, {"face": "(001), ending 5", "outer_planes_as_cut_with_their_depths_in_Å": "Rh 0.0; Rh 1.0; Si 1.3; Rh 2.0", "cell_in_Å²": 21.5, "surface_energy_in_J/m²": {"rev-vdW-DF2": 2.86, "r²SCAN+rVV10": 3.13, "optB88-vdW": 2.67, "RPBE": 2.24}, "rev-vdW-DF2_at_the_Si-poor_and_rich_limits": [2.69, 3.04], "work_function_in_eV": {"rev-vdW-DF2": 4.6, "r²SCAN+rVV10": 4.34, "optB88-vdW": 4.62, "RPBE": 4.14}, "largest_move_in_rev-vdW-DF2_in_Å": 0.4}, {"face": "(102), ending 3", "outer_planes_as_cut_with_their_depths_in_Å": "Rh 0.0; Rh 0.4; Rh 0.6; Rh 0.7", "cell_in_Å²": 52.0, "surface_energy_in_J/m²": {"rev-vdW-DF2": 2.9, "r²SCAN+rVV10": 3.16, "optB88-vdW": 2.72, "RPBE": 2.27}, "rev-vdW-DF2_at_the_Si-poor_and_rich_limits": [2.68, 3.12], "work_function_in_eV": {"rev-vdW-DF2": 4.9, "r²SCAN+rVV10": 4.62, "optB88-vdW": 4.92, "RPBE": 4.41}, "largest_move_in_rev-vdW-DF2_in_Å": 0.34, "magnetic_in": ["r²SCAN+rVV10"]}, {"face": "(101), ending 7", "outer_planes_as_cut_with_their_depths_in_Å": "Rh 0.0; Rh 0.2; Rh 0.4; Si 0.7", "cell_in_Å²": 36.3, "surface_energy_in_J/m²": {"rev-vdW-DF2": 2.92, "r²SCAN+rVV10": 3.19, "optB88-vdW": 2.75, "RPBE": 2.31}, "rev-vdW-DF2_at_the_Si-poor_and_rich_limits": [2.71, 3.13], "work_function_in_eV": {"rev-vdW-DF2": 4.99, "r²SCAN+rVV10": 4.76, "optB88-vdW": 5.0, "RPBE": 4.53}, "largest_move_in_rev-vdW-DF2_in_Å": 0.25, "magnetic_in": ["r²SCAN+rVV10"]}, {"face": "(001), ending 2", "outer_planes_as_cut_with_their_depths_in_Å": "Rh 0.0; Rh 0.8; Si 1.5; Rh 1.7", "cell_in_Å²": 21.5, "surface_energy_in_J/m²": {"rev-vdW-DF2": 2.96, "r²SCAN+rVV10": 3.24, "optB88-vdW": 2.78, "RPBE": 2.34}, "rev-vdW-DF2_at_the_Si-poor_and_rich_limits": [2.78, 3.14], "work_function_in_eV": {"rev-vdW-DF2": 4.97, "r²SCAN+rVV10": 4.71, "optB88-vdW": 4.99, "RPBE": 4.5}, "largest_move_in_rev-vdW-DF2_in_Å": 0.26, "magnetic_in": ["r²SCAN+rVV10"]}, {"face": "(100), ending 4", "outer_planes_as_cut_with_their_depths_in_Å": "Rh 0.0; Rh 0.7; Rh 1.0; Rh 1.7", "cell_in_Å²": 29.2, "surface_energy_in_J/m²": {"rev-vdW-DF2": 3.04, "r²SCAN+rVV10": 3.29, "optB88-vdW": 2.85, "RPBE": 2.38}, "rev-vdW-DF2_at_the_Si-poor_and_rich_limits": [2.78, 3.3], "work_function_in_eV": {"rev-vdW-DF2": 4.65, "r²SCAN+rVV10": 4.34, "optB88-vdW": 4.67, "RPBE": 4.15}, "largest_move_in_rev-vdW-DF2_in_Å": 0.25, "magnetic_in": ["r²SCAN+rVV10"]}, {"face": "(102), ending 2", "outer_planes_as_cut_with_their_depths_in_Å": "Rh 0.0; Rh 0.5; Rh 0.9; Rh 1.1", "cell_in_Å²": 52.0, "surface_energy_in_J/m²": {"rev-vdW-DF2": 3.14, "r²SCAN+rVV10": 3.41, "optB88-vdW": 2.95, "RPBE": 2.48}, "rev-vdW-DF2_at_the_Si-poor_and_rich_limits": [2.85, 3.43], "work_function_in_eV": {"rev-vdW-DF2": 4.94, "r²SCAN+rVV10": 4.67, "optB88-vdW": 4.96, "RPBE": 4.45}, "largest_move_in_rev-vdW-DF2_in_Å": 0.33, "magnetic_in": ["r²SCAN+rVV10"]}, {"face": "(011), ending 1", "outer_planes_as_cut_with_their_depths_in_Å": "Rh2 0.0; Rh2 0.9; Rh2 1.3; Rh2 2.2", "cell_in_Å²": 45.8, "surface_energy_in_J/m²": {"rev-vdW-DF2": 3.28, "r²SCAN+rVV10": 3.57, "optB88-vdW": 3.09, "RPBE": 2.6}, "rev-vdW-DF2_at_the_Si-poor_and_rich_limits": [2.95, 3.61], "work_function_in_eV": {"rev-vdW-DF2": 4.71, "r²SCAN+rVV10": 4.41, "optB88-vdW": 4.73, "RPBE": 4.23}, "largest_move_in_rev-vdW-DF2_in_Å": 0.24, "magnetic_in": ["r²SCAN+rVV10"]}], "lowest": {"rev-vdW-DF2": "(100), ending 1", "r²SCAN+rVV10": "(100), ending 1", "optB88-vdW": "(100), ending 1", "RPBE": "(100), ending 1"}, "lowest_slab_in_rev-vdW-DF2": {"cell": {"a_Å": 3.947, "b_Å": 7.409, "c_Å": 28.0, "alpha": 90.0, "beta": 90.0, "gamma": 90.0}, "fractional_positions": "Rh 0.7500 0.0615 0.2164; Si 0.7500 0.3713 0.2327; Si 0.2500 0.9000 0.2419; Rh 0.2500 0.5626 0.2490; Rh 0.2500 0.2043 0.2755; Rh 0.7500 0.7953 0.2849; Rh 0.7500 0.4291 0.3150; Si 0.7500 0.1010 0.3232; Si 0.2500 0.6060 0.3343; Rh 0.2500 0.9288 0.3457; Rh 0.2500 0.3012 0.3736; Rh 0.7500 0.6992 0.3834; Rh 0.7500 0.0701 0.4089; Si 0.7500 0.3954 0.4210; Si 0.2500 0.8948 0.4323; Rh 0.2500 0.5704 0.4442; Rh 0.2500 0.1975 0.4702; Rh 0.7500 0.8025 0.4803; Rh 0.7500 0.4296 0.5063; Si 0.7500 0.1052 0.5183; Si 0.2500 0.6046 0.5295; Rh 0.2500 0.9298 0.5417; Rh 0.2500 0.3008 0.5671; Rh 0.7500 0.6987 0.5769; Rh 0.7500 0.0711 0.6048; Si 0.7500 0.3940 0.6162; Si 0.2500 0.8989 0.6273; Rh 0.2500 0.5708 0.6356; Rh 0.2500 0.2046 0.6656; Rh 0.7500 0.7956 0.6750; Rh 0.7500 0.4372 0.7015; Si 0.7500 0.0999 0.7086; Si 0.2500 0.6286 0.7178; Rh 0.2500 0.9384 0.7341"}, "run_times": ["rev-vdW-DF2 relaxation of a slab, 62 runs (20 to 62 atoms): 34 to 554 s each on 16 vCPUs (AMD EPYC, Intel Xeon).", "rev-vdW-DF2 single point, with a search for lower electronic states, 62 runs (20 to 62 atoms): 83 to 745 s each on 16 vCPUs (AMD EPYC, Intel Xeon).", "r²SCAN+rVV10 single point, with a search for lower electronic states, 62 runs (20 to 62 atoms): 212 to 2,996 s each on 16 vCPUs (AMD EPYC, Intel Xeon).", "optB88-vdW single point, with a search for lower electronic states, 62 runs (20 to 62 atoms): 17 to 183 s each on 16 vCPUs (AMD EPYC, Intel Xeon).", "RPBE single point, with a search for lower electronic states, 62 runs (20 to 62 atoms): 20 to 278 s each on 16 vCPUs (AMD EPYC, Intel Xeon)."]}